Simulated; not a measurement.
{"property": "nucleation of a metal on a surface: a small cluster, flat against heaped", "metal": "Sn", "atoms": 5, "substrate": "Ru(0001), with a full layer of H in fcc hollows", "series": ["Sn clusters on Ru(0001), with a full layer of H in fcc hollows, by the number of atoms", "Clusters of 5 atoms on Ru(0001), with a full layer of H in fcc hollows, by the metal", "Clusters of 5 Sn atoms, by the substrate"], "slab": "The slab was cut from the bulk crystal, with 4 atomic layers. The lowest 2 are held at the bulk's places. Its cell has 80 atoms.", "method": "Plane-wave PAW DFT, with a dipole correction, a 3×3 k-mesh and 0.15 eV of Gaussian smearing, from which the energies are extrapolated to none. r²SCAN+rVV10 (cutoff 510 eV) chose the structures. RPBE (510 eV) and PBEsol (510 eV) relaxed those again wherever they give a value, with no wider search. All are on r²SCAN+rVV10's lattice. In the DFT code each final energy had a search for lower electronic states with collinear spins, which doesn't try every magnetic order. There is no spin–orbit, zero-point or thermal term, and no vibrations were calculated. The free atom is in each method's lowest state, which needn't be the real atom's.", "search": "The learned potentials PET-MAD-S v1.6.0 and PET-OMat-S v1.0.0 (with D3) and a third one relaxed 550 random, grown and altered starts, some of them as deep as the lone adatom, and any that split or came within 4.3 Å of its periodic image was dropped. r²SCAN+rVV10 at 450 eV on a 2×2 k-mesh shifted off Γ began to relax 36 of their low structures, and went on with 17, of which 11 had the full settings. A potential also chose some of the relaxations' steps, but every structure here ends on DFT's own forces (at most 0.06 eV/Å, or 0.08 in the other relaxed methods). The lone adatom was relaxed from a structure that another search had found.", "definitions": "A cluster is heaped if an atom sits on top of others, or stands over 1.2 Å above one and clearly further from the slab, so an upright one counts. Any other is called flat, and can be tilted, puckered or even three-dimensional. Either may be a saddle. One under which a bond of the slab has parted counts apart, as reacted. Reactions, alloying and defects weren't searched for. But for their difference, the energies are of the lower of flat and heaped, and a positive binding is a gain.", "known_errors": "This method missed our own marks against measurements. In r²SCAN+rVV10, dimers' binding on metals had a median error of 47% (0.09 eV; always guessing the measured median gives 34%), too strong in 6 of 14, with the right sign in 10 of 11 changes over 0.1 eV. Lone atoms' binding, nearly all on metals, had a median error of 26% (0.53 eV; always guessing the measured median gives 15%), too strong in 21 of 26, with the right sign in 48 of 62 changes over 0.1 eV. Whether the flat cluster of six is the lower gave the observed wetting in 50 of 59 pairs, and wrongly said 'wets' in 9 and 'does not wet' in 0, while guessing that metals alone are wetted gets 50. No nitride, silica or passivated face was among these. A search of twice the effort from another seed, on 25 random pairs of this sort, ended over 0.1 eV lower for 8 of 129 structures and as much higher for 1 (by at most 1.2 eV, or 11% of that one's binding against free atoms). It found 6 forms that the first hadn't, and missed 3. With a denser mesh (and a metal one layer thicker) or a wider sheet, the binding per atom of 12 clusters of four against free atoms moved by at most 0.09 eV (2%). Heaped less flat moved by at most 0.11 eV (10% of its mean size), but for one case whose new search missed the lowest heap, by 2.0 eV.", "doubts": ["Some of these results are doubtful; see the notes after them."], "energies_eV": {"heaped less flat, for the whole cluster (positive if flat is lower)": {"r²SCAN+rVV10": 1.57, "RPBE": 1.09, "PBEsol": 1.57}, "binding per atom, against lone adatoms": {"r²SCAN+rVV10": 0.02, "RPBE": -0.03, "PBEsol": 0.04}, "binding of the last atom, against a lone adatom": {"r²SCAN+rVV10": -0.11, "RPBE": -0.2, "PBEsol": -0.16}, "binding per atom, against free atoms": {"r²SCAN+rVV10": 3.62, "RPBE": 2.76, "PBEsol": 3.82}, "binding against two clusters, of 3 and 2 atoms": {"r²SCAN+rVV10": -0.08, "RPBE": -0.2, "PBEsol": -0.13}}, "agreement_on_the_sign": {"heaped less flat, for the whole cluster (positive if flat is lower)": "all 3 methods agree", "binding per atom, against lone adatoms": "too close to tell, as a value is within 0.04 eV of zero"}, "reacted_over_the_lowest_intact_in_r²SCAN+rVV10_eV": 0.61, "structures_in_r²SCAN+rVV10": {"surface_cell_ang": [[10.79, 0.0], [-5.39, 9.34]], "flat": {"shape": "planar", "raised_atoms": 0, "distances_between_neighbours_ang": [3.05, 3.12, 3.12, 3.15, 3.17, 3.22], "each_atom's_nearest_in_the_slab_ang": ["Ru 2.71, Ru 2.72, H 2.74, H 2.75, Ru 2.90, H 2.97", "Ru 2.67, H 2.76, Ru 2.79, Ru 2.89, H 2.89, H 2.95", "Ru 2.74, Ru 2.75, Ru 2.82, H 2.96, H 2.96, H 3.05", "H 2.12, H 2.27, H 2.27", "Ru 2.68, H 2.80, Ru 2.81, Ru 2.85, H 2.87, H 2.99"], "heights_over_the_clean_slab's_highest_atom_but_H_ang": [2.38, 2.41, 2.41, 2.49, 2.41], "largest_move_of_a_slab_atom_but_H_ang": 0.2, "bader_charge_e": 1.9, "atoms'_Hirshfeld_moments_muB": [0.0, 0.0, 0.0, 0.0, 0.0], "moment_of_the_cell_muB": 0.0, "work_function_eV": 4.49, "binding_within_the_cluster_lifted_off_and_frozen_eV": 9.63, "binding_of_that_frozen_cluster_to_the_slab_eV": 8.45, "distance_to_its_periodic_image_ang": 5.1, "atoms_from_its_middle_ang": ["Sn -2.44 -0.48 -0.04", "Sn -0.98 2.31 -0.01", "Sn 0.68 -0.45 -0.01", "Sn 0.60 -3.62 0.07", "Sn 2.14 2.23 -0.01"], "nearest_slab_atoms_ang": ["H 0.56 -5.12 -1.43", "H -0.93 -2.69 -1.32", "H 2.04 -2.67 -1.40", "Ru -2.15 2.86 -2.35", "Ru 3.29 2.83 -2.35", "Ru -3.52 0.49 -2.33", "Ru -2.15 -1.88 -2.35", "Ru 0.59 -1.88 -2.34", "H -4.84 -0.24 -1.35", "H -3.45 -2.66 -1.36", "Ru 1.97 0.47 -2.26", "H -2.20 4.39 -1.35", "Ru 0.58 2.86 -2.26", "H 3.33 4.38 -1.35", "Ru -0.79 0.48 -2.23", "Ru -0.78 -4.18 -2.36", "Ru 1.93 -4.19 -2.38", "H 4.66 2.08 -1.37", "H -3.53 2.07 -1.35", "H 0.59 4.42 -1.34", "H 3.32 -0.30 -1.35", "H 0.57 -0.26 -3.28", "H 1.91 2.04 -3.29", "H -2.11 -0.27 -3.31", "H -0.76 2.03 -3.28"]}, "heaped": {"shape": "three-dimensional", "raised_atoms": 1, "distances_between_neighbours_ang": [2.91, 3.07, 3.07, 3.12, 3.15, 3.24, 3.3], "each_atom's_nearest_in_the_slab_ang": ["H 2.22, H 2.29, H 2.39", "H 3.47", "H 2.18, H 2.21, H 2.42", "Ru 2.67, Ru 2.68, Ru 2.76, H 2.81, H 2.84, H 2.92", "H 2.19, H 2.27"], "heights_over_the_clean_slab's_highest_atom_but_H_ang": [2.58, 4.29, 2.52, 2.25, 2.59], "largest_move_of_a_slab_atom_but_H_ang": 0.11, "bader_charge_e": 1.58, "atoms'_Hirshfeld_moments_muB": [0.0, 0.0, 0.0, 0.0, 0.0], "moment_of_the_cell_muB": 0.0, "work_function_eV": 4.22, "binding_within_the_cluster_lifted_off_and_frozen_eV": 10.56, "binding_of_that_frozen_cluster_to_the_slab_eV": 5.96, "distance_to_its_periodic_image_ang": 6.4, "atoms_from_its_middle_ang": ["Sn -0.36 2.43 -0.27", "Sn 0.41 -0.20 1.44", "Sn -0.24 -2.63 -0.32", "Sn 2.34 0.57 -0.60", "Sn -2.15 -0.16 -0.25"], "nearest_slab_atoms_ang": ["H -0.42 -4.16 -1.87", "H -3.25 0.81 -1.88", "H 1.07 -1.64 -1.80", "H 1.03 3.10 -1.87", "H -1.90 -1.75 -1.85", "H -1.92 3.08 -1.81", "H -0.33 0.63 -1.84", "Ru 2.31 -0.90 -2.83", "Ru 3.65 1.47 -2.74", "Ru 0.92 1.49 -2.78", "Ru 0.94 -3.22 -2.80", "Ru -3.15 -0.87 -2.81", "H 3.60 -1.68 -1.80", "Ru -0.43 3.81 -2.80", "H 5.00 0.72 -1.78", "Ru -1.76 -3.24 -2.81", "Ru -1.77 1.47 -2.74", "H 3.66 3.01 -1.77", "Ru -0.44 -0.91 -2.80", "H -4.49 -1.66 -1.79", "H 2.29 0.71 -3.78", "H 2.28 -4.01 -1.79", "H -0.43 5.38 -1.80"]}, "reacted": {"shape": "planar", "distances_between_neighbours_ang": [3.09, 3.1, 3.13, 3.15, 3.18, 3.22, 3.3], "each_atom's_nearest_in_the_slab_ang": ["H 2.48, H 2.59, Ru 2.66, H 2.73, Ru 2.95, Ru 3.01", "H 2.55, H 2.59, Ru 2.71, Ru 2.73, Ru 3.02", "H 2.64, H 2.65, Ru 2.68, Ru 2.71, H 2.99", "H 2.25, H 2.35, H 2.44", "H 2.22, H 2.41, H 2.42"], "heights_over_the_clean_slab's_highest_atom_but_H_ang": [2.4, 2.37, 2.35, 2.55, 2.53], "slab_bonds_parted": {"H–Ru": 4}, "largest_move_of_a_slab_atom_but_H_ang": 0.08, "bader_charge_e": 1.82, "atoms'_Hirshfeld_moments_muB": [0.0, 0.0, 0.0, 0.0, 0.0], "moment_of_the_cell_muB": 0.0, "work_function_eV": 4.46, "distance_to_its_periodic_image_ang": 4.6, "atoms_from_its_middle_ang": ["Sn 1.03 -0.59 -0.04", "Sn 2.42 2.17 -0.07", "Sn -0.58 -3.27 -0.09", "Sn -2.19 -0.54 0.11", "Sn -0.68 2.23 0.09"], "nearest_slab_atoms_ang": ["H -2.14 2.89 -1.44", "H -3.43 0.55 -1.43", "H -2.76 -2.35 -1.27", "H -0.67 0.45 -1.53", "H 0.69 3.70 -1.26", "H 4.56 2.00 -1.45", "H 1.97 -2.53 -1.47", "H -1.92 -5.12 -1.45", "Ru 2.02 -1.08 -2.46", "Ru 0.67 -3.45 -2.45", "Ru 3.33 1.25 -2.45", "Ru -1.99 -3.42 -2.41", "H 3.34 -0.31 -1.46", "Ru 2.01 3.55 -2.39", "Ru -0.67 3.57 -2.37", "Ru -3.34 -1.11 -2.38", "Ru -0.66 -1.15 -2.39", "Ru 0.70 1.26 -2.39", "Ru -2.04 1.25 -2.42", "H 2.03 -4.35 -1.40", "H -0.84 5.05 -1.37", "H -4.72 -1.81 -1.43", "H -3.42 -4.18 -1.53"]}}, "lone_adatom": {"binding_against_the_free_atom_eV": {"r²SCAN+rVV10": 3.59, "RPBE": 2.79, "PBEsol": 3.78}, "in_r²SCAN+rVV10": {"each_atom's_nearest_in_the_slab_ang": ["Ru 2.72, Ru 2.72, Ru 2.72, H 2.94, H 2.94, H 2.94"], "heights_over_the_clean_slab's_highest_atom_but_H_ang": [2.28], "largest_move_of_a_slab_atom_but_H_ang": 0.08, "bader_charge_e": 0.54, "atoms'_Hirshfeld_moments_muB": [0.0], "moment_of_the_cell_muB": 0.0, "work_function_eV": 4.82}}, "free_atom's_unpaired_electrons": {"r²SCAN+rVV10": 2.0, "RPBE": 2.0, "PBEsol": 2.0}, "clean_slab_in_r²SCAN+rVV10": {"work_function_eV": 5.06}, "other_runs": "Those of the lone adatom, the clean slab and the other references are in this pair's record of two atoms, and each smaller cluster's in its own.", "notes_on_the_results": {"doubts": ["The lone adatom has pushed an H beneath the metal's top layer. So a binding against lone adatoms counts that gain for every one of them, and doesn't say how atoms bind when they meet on the intact surface.", "The program questioned the state or energy of the free atom in PBEsol (fractionally_occupied_shell)."]}, "run_times": ["relaxations with a learned potential, and not DFT, 5 runs (85 atoms): 1 to 26 s each on one shared H100.", "search for a cluster's structures on the learned potential PET-MAD-S v1.6.0 (85 atoms): 458 s on 8 vCPUs (AMD EPYC).", "search for a cluster's structures on the learned potential PET-OMat-S v1.0.0 (85 atoms): 248 s on 8 vCPUs (Intel Xeon).", "r²SCAN+rVV10 points of a first look at a cluster, in the DFT code, 11 runs (85 atoms): 78 to 152 s each on 8 vCPUs (AMD EPYC, AMD EPYC 9755).", "r²SCAN+rVV10 points of a first look at a cluster (first steps chosen on PET-MAD-S v1.6.0, corrected to them), in the DFT code, 7 runs (85 atoms): 94 to 167 s each on 8 vCPUs (AMD EPYC, AMD EPYC 9755, Intel Xeon).", "r²SCAN+rVV10 points of a first look at a cluster (first steps chosen on PET-OMat-S v1.0.0, corrected to them), in the DFT code, 9 runs (85 atoms): 90 to 188 s each on 8 vCPUs (AMD EPYC, AMD EPYC 9755, Intel Xeon).", "r²SCAN+rVV10 points that relax a cluster (first steps chosen on PET-MAD-S v1.6.0, corrected to them), in the DFT code, 3 runs (85 atoms): 49 to 325 s each on 8 vCPUs (AMD EPYC, Intel Xeon).", "r²SCAN+rVV10 points that relax a cluster, with the search for lower states (first steps chosen on PET-MAD-S v1.6.0, corrected to them), in the DFT code, 2 runs (85 atoms): 1,084 to 2,343 s each on 16 vCPUs (AMD EPYC, Intel Xeon).", "r²SCAN+rVV10 points that relax a cluster, with the search for lower states, in the DFT code, 2 runs (85 atoms): 917 to 1,160 s each on 16 vCPUs (AMD EPYC, Intel Xeon).", "r²SCAN+rVV10 points that relax a cluster, with the search for lower states (first steps chosen on PET-OMat-S v1.0.0, corrected to them), in the DFT code (85 atoms): 993 s on 16 vCPUs (AMD EPYC).", "search for a cluster's structures at the lone adatom's depth, on the learned potential PET-MAD-S v1.6.0 (85 atoms): 98 s on 16 vCPUs (Intel Xeon).", "search for a cluster's structures at the lone adatom's depth, on the learned potential PET-OMat-S v1.0.0 (85 atoms): 88 s on 16 vCPUs (AMD EPYC).", "r²SCAN+rVV10 points of a first look at a cluster (first steps chosen on PET-MAD-S v1.6.0, corrected to them), in the DFT code, 4 runs (85 atoms): 17 to 24 s each on one H100.", "r²SCAN+rVV10 points of a first look at a cluster (first steps chosen on PET-OMat-S v1.0.0, corrected to them), in the DFT code, 5 runs (85 atoms): 16 to 27 s each on one H100.", "r²SCAN+rVV10 points that relax a cluster (first steps chosen on PET-MAD-S v1.6.0, corrected to them), in the DFT code, 4 runs (85 atoms): 16 to 28 s each on one H100.", "r²SCAN+rVV10 points that relax a cluster (first steps chosen on PET-OMat-S v1.0.0, corrected to them), in the DFT code (85 atoms): 30 s on one H100.", "r²SCAN+rVV10 points that relax a cluster, with the search for lower states (first steps chosen on PET-MAD-S v1.6.0, corrected to them), in the DFT code, 3 runs (85 atoms): 59 to 90 s each on one H100.", "r²SCAN+rVV10 points that relax a cluster, with the search for lower states (first steps chosen on PET-OMat-S v1.0.0, corrected to them), in the DFT code, 3 runs (85 atoms): 52 to 71 s each on one H100.", "RPBE points that relax a cluster, with the search for lower states (first steps chosen on PET-MAD-S v1.6.0, corrected to them), in the DFT code (85 atoms): 46 s on one H100.", "PBEsol points that relax a cluster, with the search for lower states (first steps chosen on PET-MAD-S v1.6.0, corrected to them), in the DFT code (85 atoms): 31 s on one H100.", "r²SCAN+rVV10 single points of a cluster lifted off its slab, with the search for lower states, in the DFT code, 2 runs (5 atoms): 10 to 14 s each on one H100.", "RPBE points that relax a cluster, with the search for lower states (first steps chosen on PET-OMat-S v1.0.0, corrected to them), in the DFT code (85 atoms): 35 s on one H100.", "PBEsol points that relax a cluster, with the search for lower states (first steps chosen on PET-OMat-S v1.0.0, corrected to them), in the DFT code (85 atoms): 29 s on one H100."]}